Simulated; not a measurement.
{"property": "how strain changes a point defect's energies", "host": "germanium", "formula": "Ge", "defect": "Sb on a site of Ge paired with an interstitial F", "symbol": "Sb_Ge–F_i", "method": "Plane-wave PAW DFT, in a supercell of 256 sites with one k-point away from Γ, Gaussian smearing of 0.01 eV and no symmetry, at 0 K and without vibrations, dispersion or spin–orbit coupling. Each charge starts from its own lowest site, structure and spin, which a search of many sites, rebonded shapes and random moves had found in r²SCAN and HSE06, without strain and with an older build. HSE06 relaxed the atoms to 0.005 eV/Å without strain, and to 0.01 at each strain of the series. DD-r²SCAN and r²SCAN each moved the atoms again, without strain. Each method has its own lattice and elastic constants, and its cutoff's middle is 510 eV in HSE06, 570 eV in DD-r²SCAN and 570 eV in r²SCAN. DD-r²SCAN is a dielectric-dependent global hybrid on r²SCAN, whose 5.8% of exact exchange is the inverse of r²SCAN's optical permittivity. Each relaxed cell was searched for lower electronic states. A strained one starts from the unstrained structure and magnetic order, so another form may come lower under strain. Dipoles come from the stress less the perfect supercell's, averaged over the defect's own symmetry.", "known_error": "Against measurements, and as a share of their mean size, HSE06 missed the volumes of 12 dopants in Si, Ge, GaAs and diamond by 20% on average, the pressure shifts of 16 levels in Si, Ge, GaAs and InP by 19%, and the traceless dipoles of 6 defects in Si and diamond by 26%, with every clear sign right. Most of those levels' shifts are largely the band's own. No other host was checked, and so no oxide or nitride.", "definitions": "Strain and stress are positive in tension. The conventional cell's a lies along x and its b in the plane of x and y, and tensors are listed as xx, yy, zz, yz, xz and xy. The elastic dipole is minus the formation energy's slope in the strain, with the atoms' chemical potentials fixed. The relaxation volume is that energy's slope in the pressure, where 1 Å³ is 6.24 meV/GPa. It's the crystal's change of volume at a fixed number of sites. An atom's listed neighbours are only its nearest, and may leave out bonds that are over about a tenth longer. Germanium's gap and conduction edge are taken at L, as in the real crystal, though a method can put Γ lower. Under biaxial strain the crystal is a film on the named plane with a free face, and under uniaxial stress a bar along the named direction with free sides, both by linear elasticity. Slopes are for the printed orientation under each equivalent plane or direction. The series takes at each sign the one that lowers the energy most, as if the defect could turn.", "notes": ["In this host relaxation volumes, and the slopes that follow from them, depend on the supercell's size. In r²SCAN a larger supercell changed 9 of 13 tested states' relaxation volumes in this host by 12 to 36%."], "host_crystal": {"space_group": "Fd-3m", "a_b_c_Å": {"HSE06": [5.686, 5.686, 5.686], "DD-r²SCAN": [5.667, 5.667, 5.667], "r²SCAN": [5.676, 5.676, 5.676]}, "volume_per_atom_Å3": {"HSE06": 22.98, "DD-r²SCAN": 22.75, "r²SCAN": 22.86}, "bulk_modulus_GPa": {"HSE06": 72, "DD-r²SCAN": 74, "r²SCAN": 72}, "elastic_constants_in_HSE06_GPa": {"C11": 128, "C12": 44, "C44": 68}, "band_gap_eV": {"HSE06": 0.74, "DD-r²SCAN": 0.67, "r²SCAN": 0.43}, "gap_under_pressure_meV_per_GPa": {"HSE06": 51.2, "DD-r²SCAN": 48.4, "r²SCAN": 46.5}}, "states": [{"charge": 0, "net_spin_μB": 0, "structure_in_HSE06": {"point_group_within_0.04_Å": "3m", "in_words": "One F lies between the sites, with 1 Sb at 2.34 Å and 3 Ge at 2.50 Å. One Sb has 1 F at 2.34 Å and 4 Ge at 2.63 to 2.64 Å, and lies on a site of Ge, which in the perfect crystal has 4 neighbours at a mean 2.46 Å.", "nearest_atoms_Å": ["F 0.68 0.68 -0.68", "Sb -0.68 -0.68 0.68", "Ge 2.16 -0.68 -2.16", "Ge -0.68 2.16 -2.16", "Ge 2.16 2.16 0.68", "Ge 0.81 -2.25 -0.81", "Ge -2.25 0.81 -0.81", "Ge -2.20 -2.20 2.20", "Ge 0.81 0.81 2.25"]}, "Bader_charges_and_volumes_in_HSE06": "F -0.87 e and 11.6 Å³; Sb +0.24 e and 27.8 Å³", "elastic_dipole_eV": {"HSE06": [7.4, 7.4, 7.4, 0.0, 0.0, 0.0], "DD-r²SCAN": [7.9, 7.9, 7.9, 0.1, 0.1, -0.1], "r²SCAN": [7.8, 7.8, 7.8, 0.1, 0.1, -0.1]}, "relaxation_volume_Å3": {"HSE06": 16.5, "DD-r²SCAN": 17.1, "r²SCAN": 17.4}, "slopes_of_the_formation_energy": {"meV_per_%_of_biaxial_strain": {"(0 0 1), (0 1 0), (1 0 0)": {"HSE06": -97, "DD-r²SCAN": -103, "r²SCAN": -101}}, "meV_per_%_of_strain_under_uniaxial_stress": {"[1 1 0], [1 -1 0], [1 0 -1], [0 1 1], [1 0 1], [0 1 -1]": {"HSE06": -47, "DD-r²SCAN": -50, "r²SCAN": -50}}}}], "agreement_of_the_methods": "Each of the defect's volumes and slopes has 3 methods. Of the 3 that aren't close to zero, they agree on every sign, and their range is a median 5% of the largest size.", "series_in_HSE06": {"hydrostatic_pressure": {"volume_change_%": [-1.5, 0.0, 1.5], "pressure_GPa": [1.12, 0.0, -1.04], "band_gap_eV": [0.796, 0.74, 0.686], "charge_0": {"change_in_formation_energy_meV": [115, 0, -109], "mean_distance_from_F_to_its_1_nearest_Sb_Å": [2.339, 2.339, 2.345], "mean_distance_from_Sb_to_its_1_nearest_F_Å": [2.339, 2.339, 2.345]}}, "biaxial_strain_on_(0 0 1)_unless_another_is_named": {"strain_%": [-2.0, -1.0, 0.0, 1.0, 2.0], "stress_GPa": [-3.05, -1.47, 0.0, 1.36, 2.62], "volume_change_per_unit_strain": 1.3, "band_gap_eV": [0.714, 0.735, 0.74, 0.598, 0.45], "charge_0": {"change_in_formation_energy_meV": [202, 99, 0, -95, -187], "mean_distance_from_F_to_its_1_nearest_Sb_Å": [2.34, 2.337, 2.339, 2.344, 2.348], "mean_distance_from_Sb_to_its_1_nearest_F_Å": [2.34, 2.337, 2.339, 2.344, 2.348]}}, "uniaxial_stress_along_[1 1 0]_unless_another_is_named": {"strain_%": [-1.0, 0.0, 1.0], "stress_GPa": [-1.42, 0.0, 1.35], "volume_change_per_unit_strain": 0.64, "band_gap_eV": [0.639, 0.74, 0.615], "charge_0": {"direction": ["[1 1 0]", null, "[1 -1 0]"], "change_in_formation_energy_meV": [47, 0, -48], "mean_distance_from_F_to_its_1_nearest_Sb_Å": [2.332, 2.339, 2.335], "mean_distance_from_Sb_to_its_1_nearest_F_Å": [2.332, 2.339, 2.335]}}}, "run_times": ["HSE06 relaxation and search for lower states of the perfect supercell, in the DFT code (256 atoms): 115 s on one H200.", "HSE06 relaxation and search for lower states, in the DFT code (257 atoms): 147 s on one H100.", "HSE06 relaxations and searches for lower states under strain of the perfect supercell, in the DFT code (256 atoms): 223 s on one H100.", "HSE06 relaxations and searches for lower states under strain of the perfect supercell, in the DFT code, 3 runs (256 atoms): 217 to 415 s each on one H200.", "HSE06 relaxations and searches for lower states under strain, in the DFT code (257 atoms): 1,047 s on one H100.", "DD-r²SCAN relaxation and search for lower states of the perfect supercell, in the DFT code (256 atoms): 132 s on one H200.", "DD-r²SCAN relaxation and search for lower states, in the DFT code (257 atoms): 159 s on one H100.", "r²SCAN relaxation and search for lower states of the perfect supercell, in the DFT code (256 atoms): 295 s on 32 vCPUs (AMD EPYC).", "r²SCAN relaxation and search for lower states, in the DFT code (257 atoms): 797 s on 32 vCPUs (AMD EPYC 9755)."]}